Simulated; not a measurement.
{"formula": "Ca4GeSi", "space_group": "R-3m", "property": "Seebeck coefficient against doping and temperature", "of": {"carriers": "holes"}, "method": {"name": "Boltzmann equation at a constant relaxation time, on r²SCAN's bands with spin–orbit coupling", "program": "The DFT code and BoltzTraP2 26.3.1", "known_error": "In our tests on 18 doped crystals with gaps under 1 eV in r²SCAN, it missed 76 measured coefficients by 24 μV/K in the median, and nine in ten by under 100. Our checks add no k-points between the lines that a note describes, so a value can occasionally be off by several times what they show, above all where many bands cross near an edge, as in a supercell."}, "notes": ["Each mass is that of one parabolic band with as many holes and the same conductivity or Seebeck coefficient. Those are of the holes alone, and count the undoped crystal's own among them.", "The values without an axis are for grains of all orientations side by side.", "While one sign of carrier conducts, the coefficient depends on how the relaxation time changes with energy, and not on its length. The second set of values has scattering in proportion to the density of states, which in doped crystals missed measurements by more, nearly always falling short, and sometimes had the wrong sign.", "Doping only moves the Fermi level in the static crystal's bands, which is crude at 10²¹ per cm³. Phonon drag and polarons are left out, and whether the crystal can be so doped or so heated isn't calculated."], "caution": "Some of these results are doubtful; see the notes after them.", "structure": {"cell": {"a": 5.068, "c": 24.827}, "sites": [["Ca", "6c", 0, 0, 0.1251], ["Ca", "6c", 0, 0, 0.3751], ["Ge", "3a", 0, 0, 0], ["Si", "3b", 0, 0, 0.5]], "relaxed_in": "r²SCAN", "starting_structure": "a guess, made by putting other elements into another crystal's structure, and relaxing or resizing it with learned potentials"}, "values": {"net_doping_per_cm3": [1e+18, 1e+19, 1e+20, 1e+21], "seebeck_coefficient_microvolt_per_K": {"300 K": [811, 613, 415, 221], "600 K": [276, 670, 483, 286], "900 K": [-334, -125, 476, 318]}, "seebeck_coefficient_with_scattering_by_density_of_states_microvolt_per_K": {"300 K": [725, 527, 332, 161], "600 K": [-672, 354, 469, 284], "900 K": [-419, -457, -23, 346]}, "seebeck_coefficient_by_axis_microvolt_per_K": {"a": {"300 K": [806, 608, 410, 216], "600 K": [294, 667, 479, 282], "900 K": [-330, -116, 475, 315]}, "c": {"300 K": [823, 625, 427, 234], "600 K": [237, 678, 492, 294], "900 K": [-343, -143, 480, 325]}}, "conductivity_over_relaxation_time_1e18_per_ohm_m_s": {"300 K": [0.0097, 0.097, 0.96, 8.8], "600 K": [0.011, 0.068, 0.67, 6.5], "900 K": [0.32, 0.23, 0.6, 5.7]}, "conductivity_over_relaxation_time_by_axis_1e18_per_ohm_m_s": {"a": {"300 K": [0.011, 0.11, 1.0, 9.6], "600 K": [0.012, 0.071, 0.71, 6.8], "900 K": [0.32, 0.23, 0.62, 5.9]}, "c": {"300 K": [0.0079, 0.079, 0.78, 7.4], "600 K": [0.01, 0.061, 0.6, 5.9], "900 K": [0.32, 0.22, 0.56, 5.3]}}, "undoped_seebeck_coefficient_microvolt_per_K": {"600 K": -497, "900 K": -347}, "undoped_seebeck_coefficient_with_scattering_by_density_of_states_microvolt_per_K": {"600 K": -626, "900 K": -414}, "undoped_seebeck_coefficient_by_axis_microvolt_per_K": {"a": {"600 K": -489, "900 K": -343}, "c": {"600 K": -515, "900 K": -355}}, "undoped_conductivity_over_relaxation_time_1e18_per_ohm_m_s": {"600 K": 0.017, "900 K": 0.34}, "undoped_conductivity_over_relaxation_time_by_axis_1e18_per_ohm_m_s": {"a": {"600 K": 0.017, "900 K": 0.34}, "c": {"600 K": 0.017, "900 K": 0.34}}, "undoped_carriers_of_each_sign_per_cm3": {"600 K": 2.9e+17, "900 K": 6.5e+18}, "fermi_level_below_the_valence_band_top_eV": {"300 K": [-0.18, -0.12, -0.06, 0.0], "600 K": [-0.42, -0.3, -0.18, -0.06], "900 K": [-0.52, -0.47, -0.32, -0.13]}, "conductivity_mass_in_electron_masses": {"300 K": [2.9, 2.9, 2.9, 3.2], "600 K": [4.2, 4.2, 4.2, 4.3], "900 K": [4.9, 4.9, 4.9, 5.0]}, "seebeck_mass_in_electron_masses": {"300 K": [12, 12, 12, 12], "600 K": [9.9, 9.9, 9.9, 9.8], "900 K": [8.6, 8.6, 8.6, 8.5]}, "highest_power_factor_over_relaxation_time_1e10_W_per_m_K2_s": {"300 K": 43, "600 K": 53, "900 K": 58}, "doping_at_that_power_factor_per_cm3": {"300 K": 1e+21, "600 K": 1e+21, "900 K": 1e+21}, "seebeck_coefficient_at_that_power_factor_microvolt_per_K": {"300 K": 221, "600 K": 286, "900 K": 318}, "gap_of_these_bands_eV": 0.77}, "ground_state": {"method": "r²SCAN", "program": "dft", "energy_above_hull_meV_per_atom": 0, "magnetic_order": "none"}, "notes_on_the_results": {"notes": ["The undoped crystal's own electrons and holes change the coefficient by 10 μV/K or more up to 10¹⁹ per cm³ at 600 K and up to 10²⁰ at 900 K, and the second set's often at heavier doping and lower temperature too. Those values, of which some even have their sign reversed, hang on the gap, and on giving electrons and holes the same relaxation time. r²SCAN usually makes a gap too narrow. HSE06 gives these bands a gap of 0.98 eV.", "The bands have a gap of 0.77 eV, against a gap of 0.80 eV without spin–orbit coupling.", "Within 0.3 eV of their top, the valence bands have maxima at the zone-boundary point k = (0, 0.5, 1) (3 valleys), at the zone-boundary point k = (0, 0.5, 1) (3 valleys, 0.04 eV lower), at Γ (one valley, 0.04 eV lower), at the zone-boundary point k = (0, 0.5, 1) (3 valleys, 0.07 eV lower) and further off at other points. Here k is in the reciprocal axes of the conventional cell. Valleys with a barrier of under 15 meV between them count as one. Where two bands cross, the interpolation can make the crossing look like a valley.", "The sums count the calculated bands' states within 1.2 eV of the band edges, with BoltzTraP2's limit on the Fermi function's argument (fd._FD_XMAX) set to 60. For the second set, our script finds the mean squared velocity at each energy in bins of 0.005 meV, on up to eight randomly shifted k-meshes.", "BoltzTraP2 interpolated the bands from 1,152 k-points that symmetry leaves distinct, and misses further points near the edges by about 1 meV. The crystal's lattice planes lie up to 8.3 Å apart, so each k-point near a band edge was put on a line of 16 across the zone, at right angles to those planes. As a check, the sums were repeated with lines of half as many, and with a Fourier series that is smoother from one line to the next, each time with other random shifts. That changes the given tables of Seebeck coefficients and conductivities by 4% or less, with a coefficient's size taken as at least 86 μV/K and at most 500.", "The undoped values hang on the gap, and the coefficient above all on the assumption that electrons and holes have the same relaxation time. At 300 K so few carriers cross the gap that they aren't given.", "The highest power factor is sought among the dopings of 10¹⁷ to 10²¹ per cm³ that give the coefficient the carriers' own sign, and leave the Fermi level within 0.5 eV of the gap. At 300, 600 and 900 K it is still rising at one of those limits.", "The remaining notes are on the crystal's structure and ground state.", "At its size, the gap in r²SCAN is typically 20 to 40% too narrow, by our tests, and can be under half the real one."]}, "run_times": {"this_property": ["r²SCAN+SOC single point with band energies, 3 runs (6 atoms, 108 k-points): from 9 s (bands at 32 k-points) to 21 s (bands at 88 k-points) on 16 vCPUs, summing to 49 s.", "r²SCAN+SOC single point with band energies, 4 runs (6 atoms, 108 k-points): from 2.0 min to 3.0 min (both of those: bands at 229 k-points) on 4 vCPUs (Intel Xeon), summing to 10 min.", "BoltzTraP2, band interpolation and Boltzmann transport, 3 runs (6 atoms, 7 bands): from 16 s (584 irreducible k-points) to 19 s (1,152 irreducible k-points) on 4 vCPUs (AMD EPYC), summing to 54 s.", "BoltzTraP2, band interpolation and search for valleys (6 atoms, 7 bands, 243 irreducible k-points): 3 s on 4 vCPUs (Intel Xeon).", "Together these used 59 vCPU-minutes."]}}